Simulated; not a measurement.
{"reaction": "RuCl2(CO)2 + H2 → RuH2Cl2(CO)2", "what": "Oxidative addition in the gas: the metal inserts into the H–H bond of H2.", "about": "One reaction of two uncharged molecules in the gas. The first is a precursor for atomic layer or chemical vapour deposition, a fragment of one or the product of its earlier exchanges, and the other a co-reactant, etchant, by-product or radical that it may meet. Such reactions run where doses overlap, and are only analogues of those on a surface. The reaction was listed by rule, so the same pair may react faster in another way, and its molecules may never have been made. Each is taken as a monomer, though some, such as BH3 and many of Al's, dimerise. Formulas show which atoms are joined, and no multiple bonds.", "method": {"program": "PySCF 2.15.1, in Gaussian basis sets with density fitting. Elements beyond Kr have scalar-relativistic core potentials, and lighter ones no relativity.", "search": "The learned potential OrbMol-v2 searched each molecule's shapes, conformers and spins. It sought the path from random guesses with the bonds half made, and by drawing the free molecules together, and followed each saddle down on both sides. Isomers of one complex are taken to interconvert freely.", "structures": "The lowest few forms of each molecule and the lowest path's saddles were relaxed in ωB97X-D3(BJ), in def2-TZVP with def2-SVP on C and H. So were that path's intermediates, and the reactants' complex and the deepest one where the potential binds them by over 34 kJ/mol, in one whole spin. That functional also gave the harmonic vibrations (by finite differences), the dipoles, the Mayer bond orders and the Hirshfeld charges, whose free atoms are spherical, spin-restricted Hartree–Fock ones.", "energies": "Single points on those structures in def2-TZVPD, with no counterpoise correction. ωB97M-V is the main method, and each molecule has the spin that is lowest in it. Open shells are unrestricted, and so is a singlet saddle, pair's complex or molecule with a partly filled d shell, where ωB97X-D3(BJ) finds that lower. Those states were tested for stability only in that functional, from which the others start. The d⁰ molecules of Cr, Ru and Os were tested too, unless a doubt says otherwise, but are taken as open shells only where all four functionals prefer that by 8 kJ/mol or more, since exact exchange favours it. Other singlet molecules are restricted and untested. r²SCAN has no exact exchange, and usually puts barriers too low. Spin–orbit coupling is left out, but for the levels of free O, OH and halogen atoms, which are from separate first-order PBE0 runs in our DFT code.", "CCSD(T)": "On restricted Hartree–Fock orbitals with a frozen core, in def2-TZVPP, plus MP2's change on going to def2-QZVPP. It isn't extrapolated to a complete basis. Transition metals' outer s and p shells, and the d shells of Ga to Br and In to I, are correlated in these valence bases with no counterpoise correction, which overbinds their saddles and complexes (by up to 26 kJ/mol, or 39%, in a few tests in MP2).", "thermal_terms": "Ideal gases at 1 bar, of rigid rotors with unscaled harmonic vibrations, each in one conformer. The entropy of modes under about 100 cm⁻¹ is damped by Grimme's formula. All the methods share these terms."}, "known_errors": ["Against measurements on small molecules, ωB97M-V missed three of our five marks. Its reaction enthalpies are off by 7 kJ/mol on average (8%) in 27 cases with no transition metal, which passed, and by 20 (24%) in 14 with one, which missed. Its 16 rates of abstraction are off threefold on average, which passed. Its 12 other rates are off twentyfold, and their changes between like cases by 106%, which missed. The worst are its only two of transition metals: Ti(NMe2)4 with NH3 is ten million times too slow, for no known reason, and Fe(CO)4 with H2, which changes spin, 20,000 times too fast. Its 20 activation energies are off by 7 kJ/mol (42%), which missed. In that order CCSD(T), which lacks that Ti case, is off by 6%, 16%, elevenfold, eightfold and 21%. Four more cases have no calculated rate. Nearly all the rates are of silanes and germanes, and none is of Mo, W, Ru, Rh or Ir, nor of an exchange between centres, a silylation, an addition to an oxo or a transfer of O.", "In 47 random cases with a rate, most of them small, a separate search from other random starts gave one over ten times higher in 1 (2%), by 300,000 times, and over ten times lower in 2.", "DFT refines only the potential's lowest saddle for a stage, unless that fails. "], "molecules": {"RuCl2(CO)2": {"spin": "singlet", "charges_e": ["Ru +0.47"], "dipole_D": 1.13, "symmetry_number": 2}, "H2": {"spin": "singlet", "reacting_bonds": ["H–H 0.76 Å, order 1.00"], "dipole_D": 0.0, "symmetry_number": 2}, "RuH2Cl2(CO)2": {"spin": "singlet", "reacting_bonds": ["Ru–H 1.54 Å, order 0.84"], "charges_e": ["Ru +0.35"], "dipole_D": 1.78, "symmetry_number": 2}}, "the_parted_bond_in_the_product": "H–H 1.36 Å, order 0.12", "reaction_enthalpy_at_298_K_kJ_mol": {"ωB97M-V": -12.1, "PW6B95-D3(BJ)": 9.9, "PBE0-D3(BJ)": 5.1, "r²SCAN-D4": 10.5, "CCSD(T)": -14.5, "range": "25.0 kJ/mol, 240% of their mean size", "signs": "differ"}, "of_which_zero_point_kJ_mol": 16.3, "reaction_entropy_at_298_K_J_mol_K": -118.6, "ωB97M-V_reaction_free_energy_at_1_bar_kJ_mol": {"100 °C": 32.2, "200 °C": 44.2, "300 °C": 56.4, "400 °C": 68.5}, "paths": [{"whole_spin": "singlet", "tries": 192, "path": "The lowest found, which DFT didn't confirm whole, so it has no rate. A lower one may exist.", "stages": [{"no_barrier": "On the potential the free reactants can fall together into an intermediate with both the old and the new bonds with no barrier. ωB97X-D3(BJ) single points at 21 places on that approach, from +4 to -49 kJ/mol over those molecules in their lowest spins, show none over 4 kJ/mol, though one between two of them wouldn't show, and that functional and basis tend to bind more than ωB97M-V does."}, {"no_saddle_in_DFT": "The potential has one between an intermediate with both the old and the new bonds and the product. DFT converged no saddle from it.", "electronic_energy_of_the_potentials_saddle_over_the_free_reactants_kJ_mol": {"ωB97M-V": -18.3, "PW6B95-D3(BJ)": 5.4, "PBE0-D3(BJ)": 2.7, "r²SCAN-D4": 11.8, "range": "30.1 kJ/mol, 315% of their mean size", "signs": "differ"}}], "lowest_complexes_found": [{"what": "an intermediate with both the old and the new bonds", "enthalpy_over_the_free_reactants_at_298_K_kJ_mol": {"ωB97M-V": -34.1, "PW6B95-D3(BJ)": -25.3, "PBE0-D3(BJ)": -28.3, "r²SCAN-D4": -17.8, "range": "16.3 kJ/mol, 62% of their mean size", "signs": "agree"}, "entropy_at_298_K_J_mol_K": -112.0, "parting": ["H–H 0.80 Å, order 0.72"], "forming": ["Ru–H 1.89 Å, order 0.23", "Ru–H 1.89 Å, order 0.23"], "charge_on_the_first_reactants_atoms_e": -0.11}]}], "doubts": ["Some of these results are doubtful; see the notes after them."], "notes_on_the_results": {"doubts": ["In ωB97X-D3(BJ) RuH2Cl2(CO)2 has a singlet form at least 42 kJ/mol lower, in which a new H–H bond has formed, so it may not last."]}, "run_times": ["search over shapes, conformers and spins, with the learned potential OrbMol-v2, 3 runs (2 to 9 atoms): 12 to 28 s each on 4 vCPUs (Intel Xeon).", "ωB97X-D3(BJ) relaxations and vibrations, and single points in four functionals, in PySCF (7 atoms): 2,445 s on 16 vCPUs (AMD EPYC).", "ωB97X-D3(BJ) relaxations and vibrations, and single points in four functionals, in PySCF (2 atoms): 8 s on 4 vCPUs (AMD EPYC).", "ωB97X-D3(BJ) relaxations and vibrations, and single points in four functionals, in PySCF (9 atoms): 674 s on 8 vCPUs (AMD EPYC).", "search for a reaction's path, with the learned potential OrbMol-v2, 2 runs (9 atoms): 186 to 271 s each on 16 vCPUs (AMD EPYC).", "ωB97X-D3(BJ) single points along a path, in PySCF (9 atoms): 461 s on 8 vCPUs (Intel Xeon).", "ωB97X-D3(BJ) saddle search and vibrations, and single points in four functionals, in PySCF (9 atoms): 1,493 s on 8 vCPUs (Intel Xeon).", "ωB97X-D3(BJ) relaxation of a complex, its vibrations, and single points in four functionals, in PySCF (9 atoms): 631 s on 8 vCPUs (Intel Xeon).", "CCSD(T) in a triple-zeta basis, and MP2 in that and a quadruple-zeta one, in PySCF, 2 runs (7 to 9 atoms): 521 to 1,200 s each on 16 vCPUs (AMD EPYC).", "CCSD(T) in a triple-zeta basis, and MP2 in that and a quadruple-zeta one, in PySCF (2 atoms): 4 s on 4 vCPUs (AMD EPYC)."]}